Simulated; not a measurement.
{"property": "nucleation of a metal on a surface: a small cluster, flat against heaped", "metal": "Pd", "atoms": 4, "substrate": "bare TiN(111), ending in Ti", "series": ["Pd clusters on bare TiN(111), ending in Ti, by the number of atoms", "Clusters of 4 atoms on bare TiN(111), ending in Ti, by the metal", "Clusters of 4 Pd atoms, by the substrate"], "slab": "The slab was cut from the bulk crystal, with 7 atomic layers, of which 4 are Ti. The lowest 3 are held at the bulk's places. A held layer of O covers its back. Its cell has 96 atoms. This slab's lowest state is magnetic in r²SCAN+rVV10, and more weakly so in RPBE, which wasn't checked against a measurement.", "method": "Plane-wave PAW DFT, with a dipole correction, a 3×3 k-mesh and 0.15 eV of Gaussian smearing, from which the energies are extrapolated to none. PBEsol (cutoff 510 eV) chose the structures. r²SCAN+rVV10 (570 eV) and RPBE (510 eV) relaxed those again wherever they give a value, with no wider search. All are on r²SCAN+rVV10's lattice. In the DFT code each final energy had a search for lower electronic states with collinear spins, which doesn't try every magnetic order. There is no spin–orbit, zero-point or thermal term, and no vibrations were calculated. The free atom is in each method's lowest state, which needn't be the real atom's.", "search": "The learned potentials PET-MAD-S v1.6.0 and PET-OMat-S v1.0.0 (with D3) and a third one relaxed 466 random, grown and altered starts, and any that split or came within 4.3 Å of its periodic image was dropped. PBEsol at 450 eV on a 2×2 k-mesh shifted off Γ began to relax 15 of their low structures, and went on with 6, of which 3 had the full settings. A potential also chose some of the relaxations' steps, but every structure here ends on DFT's own forces (at most 0.06 eV/Å, or 0.08 in the other relaxed methods).", "definitions": "A cluster is heaped if an atom sits on top of others, or stands over 1.2 Å above one and clearly further from the slab, so an upright one counts. Any other is called flat, and can be tilted, puckered or even three-dimensional. Either may be a saddle. One under which a bond of the slab has parted counts apart, as reacted. Reactions, alloying and defects weren't searched for. But for their difference, the energies are of the lower of flat and heaped, and a positive binding is a gain.", "known_errors": "This method missed our own marks against measurements. In r²SCAN+rVV10, dimers' binding on metals had a median error of 47% (0.09 eV; always guessing the measured median gives 34%), too strong in 6 of 14, with the right sign in 10 of 11 changes over 0.1 eV. Lone atoms' binding, nearly all on metals, had a median error of 26% (0.53 eV; always guessing the measured median gives 15%), too strong in 21 of 26, with the right sign in 48 of 62 changes over 0.1 eV. Whether the flat cluster of six is the lower gave the observed wetting in 50 of 59 pairs, and wrongly said 'wets' in 9 and 'does not wet' in 0, while guessing that metals alone are wetted gets 50. No nitride, silica or passivated face was among these. A search of twice the effort from another seed, on 25 random pairs of this sort, ended over 0.1 eV lower for 8 of 129 structures and as much higher for 1 (by at most 1.2 eV, or 11% of that one's binding against free atoms). It found 6 forms that the first hadn't, and missed 3. With a denser mesh (and a metal one layer thicker) or a wider sheet, the binding per atom of 12 clusters of four against free atoms moved by at most 0.09 eV (2%). Heaped less flat moved by at most 0.11 eV (10% of its mean size), but for one case whose new search missed the lowest heap, by 2.0 eV.", "doubts": ["Bulk Pd is magnetic in r²SCAN+rVV10 and RPBE, which the real metal isn't.", "Some of these results are doubtful; see the notes after them."], "energies_eV": {"heaped less flat, for the whole cluster (positive if flat is lower)": {"PBEsol": 2.42, "r²SCAN+rVV10": 2.47, "RPBE": 2.24}, "binding per atom, against lone adatoms": {"PBEsol": 0.18, "r²SCAN+rVV10": 0.15, "RPBE": 0.1}, "binding of the last atom, against a lone adatom": {"PBEsol": 0.27, "r²SCAN+rVV10": 0.24, "RPBE": 0.18}, "energy per atom over the bulk metal": {"PBEsol": -0.77, "r²SCAN+rVV10": -0.72, "RPBE": -1.0}, "binding per atom, against free atoms": {"PBEsol": 5.21, "r²SCAN+rVV10": 5.16, "RPBE": 4.09}, "binding against two clusters, of 2 and 2 atoms": {"PBEsol": 0.37, "r²SCAN+rVV10": 0.38, "RPBE": 0.22}}, "agreement_on_the_sign": {"heaped less flat, for the whole cluster (positive if flat is lower)": "all 3 methods agree", "binding per atom, against lone adatoms": "all 3 methods agree"}, "structures_in_PBEsol": {"surface_cell_ang": [[10.35, 0.0], [-5.17, 8.96]], "flat": {"shape": "planar", "raised_atoms": 0, "distances_between_neighbours_ang": [2.82, 2.84, 2.84, 2.85], "each_atom's_nearest_in_the_slab_ang": ["Ti 2.53, Ti 2.56, Ti 2.61", "Ti 2.50, Ti 2.52, Ti 2.65", "Ti 2.54, Ti 2.61, Ti 2.63", "Ti 2.51, Ti 2.54, Ti 2.67"], "heights_over_the_clean_slab's_highest_atom_but_H_ang": [1.93, 1.92, 1.96, 1.94], "largest_move_of_a_slab_atom_but_H_ang": 0.04, "bader_charge_e": -3.24, "atoms'_Hirshfeld_moments_muB": [0.0, 0.0, 0.0, 0.0], "moment_of_the_cell_muB": 0.0, "work_function_eV": 4.26, "binding_within_the_cluster_lifted_off_and_frozen_eV": 4.6, "binding_of_that_frozen_cluster_to_the_slab_eV": 16.24, "distance_to_its_periodic_image_ang": 5.4, "atoms_from_its_middle_ang": ["Pd 1.87 -1.04 -0.01", "Pd -3.07 -1.08 -0.02", "Pd -0.62 0.34 0.03", "Pd 1.83 1.78 0.00"], "nearest_slab_atoms_ang": ["Ti -2.39 -2.55 -1.92", "Ti 0.21 1.88 -1.92", "Ti -2.37 0.39 -1.94", "Ti 0.21 -1.07 -1.92", "Ti 2.77 0.40 -1.91", "Ti 2.78 -2.56 -1.93", "Ti -4.95 -1.08 -1.90", "Ti 2.78 3.38 -1.92"]}, "heaped": {"shape": "three-dimensional", "raised_atoms": 1, "distances_between_neighbours_ang": [2.62, 2.62, 2.62, 2.79, 2.79, 2.79], "each_atom's_nearest_in_the_slab_ang": ["Ti 2.52, Ti 2.52, Ti 2.67", "Ti 2.52, Ti 2.53, Ti 2.66", "Ti 2.52, Ti 2.53, Ti 2.66", "Ti 4.32"], "heights_over_the_clean_slab's_highest_atom_but_H_ang": [1.95, 1.95, 1.95, 4.02], "largest_move_of_a_slab_atom_but_H_ang": 0.06, "bader_charge_e": -2.52, "atoms'_Hirshfeld_moments_muB": [0.0, 0.0, 0.0, 0.0], "moment_of_the_cell_muB": 0.0, "work_function_eV": 4.45, "binding_within_the_cluster_lifted_off_and_frozen_eV": 7.38, "binding_of_that_frozen_cluster_to_the_slab_eV": 11.04, "distance_to_its_periodic_image_ang": 8.1, "atoms_from_its_middle_ang": ["Pd 0.80 1.39 -0.52", "Pd 0.80 -1.39 -0.52", "Pd -1.61 0.00 -0.52", "Pd 0.00 0.00 1.55"], "nearest_slab_atoms_ang": ["Ti -0.84 -1.46 -2.43", "Ti 1.69 0.00 -2.43", "Ti -0.84 1.46 -2.43", "Ti 1.72 -2.97 -2.46", "Ti -3.43 0.00 -2.46", "Ti 1.72 2.97 -2.46"]}}, "lone_adatom": {"binding_against_the_free_atom_eV": {"PBEsol": 5.03, "r²SCAN+rVV10": 5.01, "RPBE": 3.99}, "in_PBEsol": {"each_atom's_nearest_in_the_slab_ang": ["Ti 2.54, Ti 2.54, Ti 2.54"], "heights_over_the_clean_slab's_highest_atom_but_H_ang": [1.9], "largest_move_of_a_slab_atom_but_H_ang": 0.03, "bader_charge_e": -0.96, "atoms'_Hirshfeld_moments_muB": [0.1], "moment_of_the_cell_muB": 4.5, "work_function_eV": 4.45}}, "free_atom's_unpaired_electrons": {"PBEsol": 0.0, "r²SCAN+rVV10": 0.0, "RPBE": 0.0}, "bulk_metal_cohesive_energy_eV": {"PBEsol": 4.44, "r²SCAN+rVV10": 4.44, "RPBE": 3.09}, "clean_slab_in_PBEsol": {"work_function_eV": 4.6}, "other_runs": "Those of the lone adatom, the clean slab and the other references are in this pair's record of two atoms, and each smaller cluster's in its own.", "notes_on_the_results": {"doubts": ["Under the flat cluster of 3, the slab's own moment changed by -6 μB in PBEsol.", "Under the flat cluster, the slab's own moment changed by -7 μB in PBEsol.", "Under the heaped cluster, the slab's own moment changed by -7 μB in PBEsol.", "With 4 Pd a learned potential gave a lower structure that came too near its periodic image, such as an endless chain, so a larger cell may hold a lower and longer shape.", "The program questioned the state or energy of the lone adatom in PBEsol (unconfirmed_state), the lone adatom in r²SCAN+rVV10 (unconfirmed_state), the lone adatom in RPBE (unconfirmed_state), the flat cluster of 3 in r²SCAN+rVV10 (unconfirmed_state), the heaped cluster in r²SCAN+rVV10 (unconfirmed_state) and the heaped cluster in RPBE (unconfirmed_state).", "The clean slab is magnetic in PBEsol, r²SCAN+rVV10 and RPBE, which may be an artefact, and the energies there include whatever of that magnetism the metal quenches."]}, "run_times": ["relaxations with a learned potential, and not DFT, 5 runs (100 atoms): 1 to 17 s each on one shared H100.", "search for a cluster's structures on the learned potential PET-MAD-S v1.6.0 (100 atoms): 325 s on 8 vCPUs (Intel Xeon).", "search for a cluster's structures on the learned potential PET-OMat-S v1.0.0 (100 atoms): 515 s on 8 vCPUs (Intel Xeon).", "PBEsol points of a first look at a cluster, in the DFT code, 7 runs (100 atoms): 115 to 433 s each on 16 vCPUs (AMD EPYC, AMD EPYC 9755, Intel Xeon).", "PBEsol points of a first look at a cluster (first steps chosen on PET-MAD-S v1.6.0, corrected to them), in the DFT code, 6 runs (100 atoms): 159 to 313 s each on 16 vCPUs (AMD EPYC 9755, Intel Xeon, Intel Xeon 6975P-C).", "PBEsol points of a first look at a cluster (first steps chosen on PET-OMat-S v1.0.0, corrected to them), in the DFT code, 2 runs (100 atoms): 151 to 305 s each on 16 vCPUs (Intel Xeon, Intel Xeon 6975P-C).", "PBEsol points that relax a cluster, in the DFT code, 2 runs (100 atoms): 55 to 69 s each on 16 vCPUs (AMD EPYC).", "PBEsol points that relax a cluster (first steps chosen on PET-OMat-S v1.0.0, corrected to them), in the DFT code (100 atoms): 165 s on 16 vCPUs (AMD EPYC 9755).", "PBEsol points that relax a cluster, with the search for lower states, in the DFT code (100 atoms): 867 s on 32 vCPUs (Intel Xeon).", "PBEsol points that relax a cluster, with the search for lower states (first steps chosen on PET-OMat-S v1.0.0, corrected to them), in the DFT code (100 atoms): 326 s on 32 vCPUs (AMD EPYC).", "PBEsol points that relax a cluster, with the search for lower states (first steps chosen on PET-MAD-S v1.6.0, corrected to them), in the DFT code (100 atoms): 451 s on 32 vCPUs (AMD EPYC).", "r²SCAN+rVV10 points that relax a cluster, with the search for lower states, in the DFT code (100 atoms): 1,941 s on 32 vCPUs (AMD EPYC 9755).", "RPBE points that relax a cluster, with the search for lower states, in the DFT code (100 atoms): 1,615 s on 32 vCPUs (AMD EPYC 9755).", "PBEsol single points of a cluster lifted off its slab, with the search for lower states, in the DFT code, 2 runs (4 atoms): 37 to 87 s each on 8 vCPUs (AMD EPYC 9755).", "r²SCAN+rVV10 points that relax a cluster, with the search for lower states (first steps chosen on PET-MAD-S v1.6.0, corrected to them), in the DFT code (100 atoms): 1,780 s on 32 vCPUs (Intel Xeon).", "RPBE points that relax a cluster, with the search for lower states (first steps chosen on PET-MAD-S v1.6.0, corrected to them), in the DFT code (100 atoms): 1,820 s on 32 vCPUs (Intel Xeon)."]}